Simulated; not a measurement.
{"reaction": "CH3CH2OH + Si(CH3)(OSiH3)3 → CH4 + Si(OSiH3)3(OCH2CH3)", "site": "Si(CH3)(OSiH3)3 stands for a methyl. The surface is a low-k SiOCH.", "what": "Exchange. It breaks H–O and Si–C, and makes H–C and Si–O.", "about": "In area-selective deposition, unwanted growth often starts at a few sites or flaws of the surface that should stay bare. This is one first reaction at such a site, of a precursor, a fragment of one, an inhibitor, a co-reactant or a by-product. The second reactant is a small molecule that stands for one site of a surface, and its other groups only cap the bonds that would go on into the solid. It's free in the gas, so it lacks the solid's stiffness, crowding and neighbouring sites, and a cap that bends round and binds can set a value or a trend. Each molecule is taken as a monomer, though some dimerise, as many of Al's do. The entropies and rates are those of two free molecules, so they don't give a chance of sticking to a surface. The reaction was listed by rule, so the same pair may react faster in another way, and its molecules may never have been made. A complex may be held by a cap, and needn't be the lowest. Formulas show which atoms were joined at the start, and no multiple bonds.", "method": {"program": "PySCF 2.15.1, in Gaussian basis sets with density fitting. Elements beyond Kr have scalar-relativistic core potentials, and lighter ones no relativity.", "search": "The learned potential OrbMol-v2 searched each molecule's shapes, conformers and spins. It sought the path from random guesses with the bonds half made, and by drawing the free molecules together, and followed each saddle down on both sides. Isomers of one complex are taken to interconvert freely.", "structures": "The lowest few forms of each molecule and the lowest path's saddles were relaxed in ωB97X-D3(BJ), in def2-TZVP with def2-SVP on C and H. So were that path's intermediates, and the reactants' complex and the deepest one where the potential binds them by over 34 kJ/mol, in one whole spin. That functional also gave the harmonic vibrations (by finite differences), the dipoles, the Mayer bond orders and the Hirshfeld charges, whose free atoms are spherical, spin-restricted Hartree–Fock ones.", "energies": "Single points on those structures in def2-TZVPD, with no counterpoise correction. ωB97M-V is the main method, and each molecule has the spin that is lowest in it. Open shells are unrestricted, and so is a singlet saddle, pair's complex or molecule with a partly filled d shell, where ωB97X-D3(BJ) finds that lower. Those states were tested for stability only in that functional, from which the others start. The d⁰ molecules of Cr, Ru and Os were tested too, unless a doubt says otherwise, but are taken as open shells only where all four functionals prefer that by 8 kJ/mol or more, since exact exchange favours it. Other singlet molecules are restricted and untested. r²SCAN has no exact exchange, and usually puts barriers too low. Spin–orbit coupling is left out, but for the levels of free O, OH and halogen atoms, which are from separate first-order PBE0 runs in our DFT code.", "thermal_terms": "Ideal gases at 1 bar, of rigid rotors with unscaled harmonic vibrations, each in one conformer. The entropy of modes under about 100 cm⁻¹ is damped by Grimme's formula. All the methods share these terms.", "rates": "Transition-state theory from the free reactants over each saddle, with Eckart's tunnelling. That is in series with their meeting, as hard spheres 5 Å across, and with the products' parting, by detailed balance with such a meeting (or for a single product, with its falling apart at kT/h). They're forward rates, in the limit of high pressure, with any complex in a steady state. An error of 10 kJ/mol changes one eightfold at 300 °C. The shared entropies' error can be tenfold too, and isn't in the spread."}, "known_errors": ["Against measurements on small molecules, ωB97M-V missed three of our five marks. Its reaction enthalpies are off by 7 kJ/mol on average (8%) in 27 cases with no transition metal, which passed, and by 20 (24%) in 14 with one, which missed. Its 16 rates of abstraction are off threefold on average, which passed. Its 12 other rates are off twentyfold, and their changes between like cases by 106%, which missed. The worst are its only two of transition metals: Ti(NMe2)4 with NH3 is ten million times too slow, for no known reason, and Fe(CO)4 with H2, which changes spin, 20,000 times too fast. Its 20 activation energies are off by 7 kJ/mol (42%), which missed. In that order CCSD(T), which lacks that Ti case, is off by 6%, 16%, elevenfold, eightfold and 21%. Four more cases have no calculated rate. Nearly all the rates are of silanes and germanes, and none is of Mo, W, Ru, Rh or Ir, nor of an exchange between centres, a silylation, an addition to an oxo or a transfer of O.", "In 47 random cases with a rate, most of them small, a separate search from other random starts gave one over ten times higher in 1 (2%), by 300,000 times, and over ten times lower in 2.", "DFT refines only the potential's lowest saddle for a stage, unless that fails. ", "No site's model was checked against a measurement on a surface. So a small difference between two sites may be chance."], "molecules": {"CH3CH2OH": {"spin": "singlet", "reacting_bonds": ["H–O 0.96 Å, order 0.98"], "dipole_D": 1.66, "symmetry_number": 1}, "Si(CH3)(OSiH3)3": {"spin": "singlet", "reacting_bonds": ["Si–C 1.84 Å, order 1.22"], "charges_e": ["Si +0.57"], "dipole_D": 0.15, "symmetry_number": 3}, "CH4": {"spin": "singlet", "reacting_bonds": ["H–C 1.10 Å, order 1.00"], "dipole_D": 0.0, "symmetry_number": 12}, "Si(OSiH3)3(OCH2CH3)": {"spin": "singlet", "reacting_bonds": ["Si–O 1.63 Å, order 1.22"], "charges_e": ["Si +0.60"], "dipole_D": 1.65, "symmetry_number": 1}}, "reaction_enthalpy_at_298_K_kJ_mol": {"ωB97M-V": -112.4, "PW6B95-D3(BJ)": -112.3, "PBE0-D3(BJ)": -105.6, "r²SCAN-D4": -115.8, "range": "10.2 kJ/mol, 9% of their mean size", "signs": "agree"}, "of_which_zero_point_kJ_mol": -2.0, "reaction_entropy_at_298_K_J_mol_K": -25.2, "ωB97M-V_reaction_free_energy_at_1_bar_kJ_mol": {"100 °C": -102.1, "200 °C": -98.1, "300 °C": -93.9, "400 °C": -89.4}, "paths": [{"whole_spin": "singlet", "tries": 224, "path": "The lowest found. A lower one may exist.", "stages": [{"saddle_between": "the reactants' complex and the products' complex, by descents on the potential, whose saddle is like this one", "imaginary_mode_cm-1": "1224i", "enthalpy_over_the_free_reactants_at_298_K_kJ_mol": {"ωB97M-V": 159.2, "PW6B95-D3(BJ)": 160.7, "PBE0-D3(BJ)": 153.3, "r²SCAN-D4": 144.3, "range": "16.4 kJ/mol, 11% of their mean size", "signs": "agree"}, "of_which_zero_point_kJ_mol": -3.7, "entropy_at_298_K_J_mol_K": -198.4, "parting": ["H–O 1.26 Å, order 0.33", "Si–C 2.15 Å, order 0.65"], "forming": ["H–C 1.33 Å, order 0.48", "Si–O 1.85 Å, order 0.72"], "other_bonds_between_the_two": ["H–Si 1.82 Å, order 0.18"], "charge_on_the_first_reactants_atoms_e": 0.06, "structure_Å": "C 0.00 0.00 0.00; H 1.05 0.01 -0.32; H -0.20 -0.96 0.50; H -0.15 0.81 0.73; C -0.92 0.19 -1.19; H -1.98 0.19 -0.88; H -0.73 1.15 -1.69; O -0.71 -0.86 -2.13; H -1.37 -1.93 -2.20; C -2.05 -2.89 -2.82; H -1.57 -3.56 -3.54; H -1.90 -3.36 -1.82; H -3.13 -2.84 -3.00; Si -1.52 -1.05 -3.79; O -0.06 -0.99 -4.54; Si 1.45 -0.70 -3.95; H 2.35 -0.60 -5.13; H 1.92 -1.81 -3.09; H 1.52 0.58 -3.20; O -2.43 0.30 -3.54; Si -3.66 0.85 -4.49; H -4.83 -0.07 -4.44; H -4.06 2.16 -3.93; H -3.23 1.04 -5.90; O -2.39 -1.64 -5.09; Si -1.86 -2.21 -6.53; H -1.20 -1.15 -7.34; H -3.05 -2.71 -7.27; H -0.91 -3.34 -6.34"}]}], "rates": {"°C": [100, 200, 300, 400], "log10_rate_constant_cm3_per_molecule_and_s": {"ωB97M-V": [-38.6, -33.9, -30.7, -28.5], "PW6B95-D3(BJ)": [-38.8, -34.0, -30.9, -28.6], "PBE0-D3(BJ)": [-37.7, -33.2, -30.2, -28.0], "r²SCAN-D4": [-36.5, -32.2, -29.4, -27.3], "range": [2.3, 1.8, 1.5, 1.3]}, "ωB97M-V_log10_chance_per_collision": [-29.1, -24.5, -21.4, -19.2], "ωB97M-V_limited_at_300_°C_by": "a saddle", "ωB97M-V_tunnelling_factor_at_the_highest_saddle": [3.2, 1.9, 1.5, 1.4]}, "run_times": ["search over shapes, conformers and spins, with the learned potential OrbMol-v2, 4 runs (5 to 24 atoms): 9 to 124 s each on 4 vCPUs (AMD EPYC, Intel Xeon).", "ωB97X-D3(BJ) relaxations and vibrations, and single points in four functionals, in PySCF, 2 runs (5 to 9 atoms): 15 to 112 s each on 4 vCPUs (AMD EPYC, Intel Xeon).", "ωB97X-D3(BJ) relaxations and vibrations, and single points in four functionals, in PySCF, 2 runs (20 to 24 atoms): 697 to 2,217 s each on 16 vCPUs (AMD EPYC).", "search for a reaction's path, with the learned potential OrbMol-v2, 2 runs (29 atoms): 1,746 to 1,934 s each on 16 vCPUs (AMD EPYC).", "ωB97X-D3(BJ) saddle search and vibrations, and single points in four functionals, in PySCF (29 atoms): 2,493 s on 16 vCPUs (AMD EPYC)."]}